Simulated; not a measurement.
{"material": "Pnma SnS(100) on F-43m BN(111)B", "family": "junctions of semiconductors and insulators", "design": {"substrate": "BN F-43m", "film": "SnS", "fit": 1}, "method": "One abrupt interface between two stoichiometric slabs in vacuum, at 0 K, with the film strained to the substrate. Indices are on the axes of each space group's standard setting. Each crystal was relaxed beforehand in r²SCAN+rVV10 in VASP. The learned potential PET-MAD ranked its faces and endings, and with D3 chose the arrangement, and but for magnetic metals and some other magnets set the film's thinning and inner displacements and each slab's far face, which DFT holds as they are. r²SCAN+rVV10 in our DFT code (PAW, 480 eV, dipole correction) relaxed up to 6 Å on each side of the interface, and the same atoms of each slab alone, for up to three pairs of endings. The values are those of the pair with the highest work of separation less the cost of its two cuts, which is the potential's less what the bare slabs gain in DFT. Band edges are those of the unstrained bulk crystals in HSE06, plus any spin–orbit shift from r²SCAN in VASP, lined up by the atoms' potentials in each slab's middle, and followed to the interface along any field there.", "check_against_measurements": {"summary": "The valence offsets were compared with published measurements on 103 pairs, whatever face was measured, and the conduction offsets on 40, many of them derived from measured gaps. They were 0.91 and 0.93 eV off (root mean square). Half of the valence offsets were within 0.38 eV, but 19 missed by over 1 eV, and the worst by 3.9 eV. Sorted afterwards, those with a face that is said to be made neutral by a partly filled plane, or with a warning of a field, did no better than predicting no change, and those with a gap of over 6 eV were about 1.2 eV off. The work and the dipole are unchecked. About a fifth of the library was added after this comparison: most of its magnets, ordered alloys and semimetals, every crystal of over 24 atoms, and those with Pr, Nd or a noble gas.", "properties": {"valence offset": {"bar": "missed, with a mean error in a change of 0.92 eV, against a bar of 0.35 and 1.76 for predicting no change", "least_change_taken_as_resolved": "0.95 eV"}, "conduction offset": {"bar": "missed, with a mean error in a change of 0.70 eV, against a bar of 0.35 and 1.42 for predicting no change", "least_change_taken_as_resolved": "0.95 eV"}}}, "known_limit": "Our DFT code often warns that a k-mesh, which is shifted off Γ, lacks the crystal's symmetry. For 107 bulk crystals with that warning, the HSE06 gaps were within 0.1 eV of VASP's. Its effect on the slabs is untested.", "warnings": ["Nothing tests how far the two crystals would react in time, or whether this interface could be grown. Other faces, endings or oxygen contents can give very different values."], "caution": "Some of these results are doubtful; see the notes after them.", "substrate": {"formula": "BN", "space_group": "F-43m", "lattice_lengths_A": [3.611, 3.611, 3.611], "face": "(111)B", "cells_in_the_ending": 4, "outer_planes_before_relaxing": "B, N₄ at 1.6 Å, B₄ at 2.1 Å", "on_the_relaxed_bare_face": "each element's outermost atom lies at a depth of 0.0 Å for B and 0.5 Å for N", "hse06_gap_eV": 5.79, "r2scan_rvv10_gap_without_spin_orbit_coupling_eV": 4.96, "spin_orbit_coupling_included": false, "bare_ionisation_energy_eV": 6.77, "bare_electron_affinity_eV": 0.97}, "film": {"formula": "SnS", "space_group": "Pnma", "lattice_lengths_A": [11.164, 3.962, 4.426], "face": "(100)", "cells_in_the_ending": 1, "outer_planes_before_relaxing": "Sn, S at 0.3 Å, S at 2.6 Å, Sn at 2.9 Å", "on_the_relaxed_bare_face": "each element's outermost atom lies at a depth of 0.0 Å for Sn and 0.4 Å for S", "note": "The lattice lengths are the unstrained crystal's, and the bare levels the strained film's.", "hse06_gap_eV": 1.23, "r2scan_rvv10_gap_without_spin_orbit_coupling_eV": 1.05, "spin_orbit_coupling_included": true, "bare_ionisation_energy_eV": 4.7, "bare_electron_affinity_eV": 3.47}, "fit": "4 cells of SnS(100) on 12 of BN(111)B, with [021] along [1-21], in 67.7 Å² and 280 atoms; the film is strained by −0.1% and −3.4% in the plane and +1.3% along its normal", "values": {"valence_offset_eV": 0.5, "conduction_offset_eV": -4.06, "work_of_separation_J_per_m2": 0.88, "shortest_distance_across_A": 1.79, "interface_dipole_eV": -1.57, "alignment": "straddling (type I), with the lower conduction edge in SnS and the higher valence edge in SnS"}, "standard_errors": {"valence_offset_eV": 0.13, "conduction_offset_eV": 0.13, "interface_dipole_eV": 0.13}, "definitions": {"valence_offset_eV": "The film's valence edge less the substrate's.", "conduction_offset_eV": "The film's conduction edge less the substrate's.", "work_of_separation_J_per_m2": "The energy to part the interface into two relaxed slabs, with the film still strained.", "shortest_distance_across_A": "The shortest distance between an atom of the substrate and one of the film.", "interface_dipole_eV": "How far joining raises the film's levels against the substrate's, from where a common vacuum level puts them.", "standard_errors": "Rough allowances for tied endings, a field in a slab, charge in r²SCAN's bands or a semimetal's gap on the k-mesh. They aren't statistical, and leave out the method's own error."}, "search": ["the learned potential PET-MAD, with D3's dispersion, relaxed 32 placings of 2 pairs of endings, and has a work of separation of 1.08 J/m² for this one", "BN(111)B is made neutral by a partly filled outer plane, and ends, before relaxing and in 4 cells of its face, in B, N₄ at 1.6 Å, B₄ at 2.1 Å", "SnS ends, before relaxing and in one cell of its face, in Sn, S at 0.3 Å, S at 2.6 Å, Sn at 2.9 Å"], "other_endings": ["in the same DFT with BN ending in N₃, B₄ at 0.5 Å, N₄ at 2.1 Å, B₄ at 2.6 Å, which ranks 0.89 J/m² behind: valence offset +2.37 eV, conduction offset −2.19 eV, dipole −1.99 eV and work of separation 0.61 J/m², with a bare ionisation energy of 9.05 eV for BN and Sn–N nearest across (its joined cell's furthest atom, of B, moved 0.29 Å; less sure, for a field in a slab, next to no gap in the joined cell and states deep in a bare slab's gap)"], "bonding": "shortest distance across 1.79 Å (S–B, the film's atom first); contacts within 1.17 times their covalent radii and 0.7 Å of both atoms' shortest: S–B 4.4 per nm² at 1.79–1.88 Å, Sn–N 7.4 per nm² at 2.20–2.45 Å, Sn–B 5.9 per nm² at 2.20–2.47 Å", "structure": {"cell_A": [[0.0, 8.844, 0.0], [-7.659, -4.422, 0.0], [0.0, 0.0, 53.76]], "symbols": "B B B N N N N B B B B N N N N B B B B N N N N B B B B N N N N B B B B N N N N B B B B N N N N B B B B N N N N B B B B N N N N B B B B N N N N B B B B N N N N B B B B N N N N B B B B N N N N B B B B N N N N B B B B N N N N B B B B N N N N B B B B N N N N B B B B N N N N B B B B N N N N B B B B N N N N B B B B N N N N B B B B N N N N B B B B N N N N B B B B N N N N B B B B N N N N B B B B N N N N B B B B N N N N B B B B N N N N B Sn S S Sn Sn S S Sn Sn S S Sn Sn S S Sn Sn S S Sn Sn S S Sn Sn S S Sn Sn S S Sn Sn S S Sn Sn S S Sn Sn S S Sn Sn S S Sn Sn S S Sn Sn S S Sn Sn S S Sn Sn S S Sn", "substrate_atoms": 216, "positions_from_the_learned_potential_A": [[-6.33, 2.18, 7.26], [-5.11, 0.06, 7.26], [-3.88, 2.18, 7.26], [-3.88, 0.76, 7.45], [-5.11, 2.9, 7.45], [-1.23, 0.76, 7.45], [-2.55, 2.95, 7.4], [-5.11, 2.96, 9.02], [-3.82, 0.73, 9.01], [-2.55, 2.95, 9.11], [-1.29, 0.73, 9.02], [-2.55, 1.47, 9.55], [-3.83, 3.69, 9.55], [-5.11, 1.47, 9.58], [-6.38, 3.69, 9.55], [-3.83, 3.68, 11.12], [-2.55, 1.47, 11.12], [-6.38, 3.68, 11.12], [-5.11, 1.47, 11.12], [-6.38, 2.21, 11.65], [-5.11, 0.0, 11.65], [-3.83, 2.21, 11.65], [-2.55, -0.0, 11.65], [-5.11, 0.0, 13.21], [-6.38, 2.21, 13.21], [-2.55, -0.0, 13.21], [-3.83, 2.21, 13.21], [-5.11, 2.95, 13.73], [-3.83, 0.74, 13.73], [-2.55, 2.95, 13.73], [-1.28, 0.74, 13.73], [-3.83, 0.74, 15.29], [-5.11, 2.95, 15.29], [-1.28, 0.74, 15.29], [-2.55, 2.95, 15.29], [-3.83, 3.68, 15.81], [-2.55, 1.47, 15.81], [-6.38, 3.68, 15.81], [-5.11, 1.47, 15.81], [-2.55, 1.47, 17.38], [-3.83, 3.68, 17.38], [-5.11, 1.47, 17.38], [-6.38, 3.68, 17.38], [-5.11, 0.0, 17.9], [-6.38, 2.21, 17.9], [-2.55, -0.0, 17.9], [-3.83, 2.21, 17.9], [-6.38, 2.21, 19.46], [-7.66, 4.42, 19.46], [-3.83, 2.21, 19.46], [-5.11, 4.42, 19.46], [-3.83, 0.74, 19.98], [-5.11, 2.95, 19.98], [-1.28, 0.74, 19.98], [-2.55, 2.95, 19.98], [-5.11, 2.95, 21.56], [-3.83, 0.73, 21.57], [-2.56, 2.94, 21.55], [-1.27, 0.74, 21.58], [-2.56, 1.47, 22.09], [-3.83, 3.68, 22.08], [-5.11, 1.48, 22.09], [-6.38, 3.69, 22.07], [-3.84, 3.72, 23.7], [-2.54, 1.47, 23.69], [-6.4, 3.72, 23.74], [-5.15, 1.46, 23.72], [-6.39, 2.21, 24.19], [-0.0, 0.02, 24.13], [-3.85, 2.2, 24.27], [-5.11, 4.48, 24.12], [-3.66, 2.23, 25.79], [-1.22, 2.18, 7.26], [-7.66, -4.36, 7.26], [-6.44, -2.24, 7.26], [-6.43, -3.66, 7.45], [-0.0, 2.9, 7.45], [-3.78, 5.19, 7.45], [-5.11, -1.47, 7.4], [-7.66, -1.46, 9.02], [-6.37, 5.15, 9.01], [-5.11, -1.47, 9.11], [-3.84, 5.15, 9.02], [-5.11, -2.95, 9.55], [-6.38, -0.74, 9.55], [-0.0, 1.47, 9.58], [-1.28, 3.69, 9.55], [-6.38, -0.74, 11.12], [-5.11, 5.9, 11.12], [-1.28, 3.68, 11.12], [-7.66, -2.95, 11.12], [-1.28, 2.21, 11.65], [0.0, 0.0, 11.65], [-6.38, -2.21, 11.65], [-5.11, 4.42, 11.65], [0.0, 0.0, 13.21], [-1.28, 2.21, 13.21], [-5.11, 4.42, 13.21], [-6.38, -2.21, 13.21], [-7.66, -1.47, 13.73], [-6.38, 5.16, 13.73], [-5.11, -1.47, 13.73], [-3.83, 5.16, 13.73], [-6.38, 5.16, 15.29], [-7.66, -1.47, 15.29], [-3.83, 5.16, 15.29], [-5.11, -1.47, 15.29], [-6.38, -0.74, 15.81], [-5.11, 5.9, 15.81], [-1.28, 3.68, 15.81], [-7.66, -2.95, 15.81], [-5.11, -2.95, 17.38], [-6.38, -0.74, 17.38], [-7.66, -2.95, 17.38], [-1.28, 3.68, 17.38], [0.0, 0.0, 17.9], [-1.28, 2.21, 17.9], [-5.11, 4.42, 17.9], [-6.38, -2.21, 17.9], [-1.28, 2.21, 19.46], [-2.55, 4.42, 19.46], [-6.38, -2.21, 19.46], [-0.0, 4.42, 19.46], [-6.38, 5.16, 19.98], [-7.66, -1.47, 19.98], [-3.83, 5.16, 19.98], [-5.11, -1.47, 19.98], [-0.01, 2.93, 21.5], [-6.4, -3.69, 21.56], [-5.08, -1.49, 21.51], [-3.82, 5.16, 21.55], [-5.11, -2.94, 22.04], [-6.37, -0.75, 21.92], [-7.66, -2.93, 22.07], [-1.27, 3.68, 22.03], [-6.38, -0.75, 23.35], [-5.08, -2.92, 23.59], [-1.26, 3.66, 23.58], [-0.01, 1.48, 23.77], [-1.28, 2.25, 24.13], [-2.53, 4.39, 24.09], [-6.37, -2.11, 24.13], [-7.56, -0.05, 24.07], [-6.33, -0.66, 25.03], [-3.78, 6.6, 7.26], [-2.55, 4.48, 7.26], [-1.33, 6.6, 7.26], [-1.32, 5.19, 7.45], [-2.55, 7.32, 7.45], [-6.34, 0.76, 7.45], [-7.66, 2.95, 7.4], [-2.55, -1.46, 9.02], [-1.27, 5.15, 9.01], [-0.0, 7.37, 9.11], [-6.39, 0.73, 9.02], [-0.0, 5.9, 9.55], [-1.28, -0.74, 9.55], [-2.55, 5.9, 9.58], [-3.83, -0.74, 9.55], [-1.28, 8.11, 11.12], [-7.66, 1.47, 11.12], [-3.83, -0.74, 11.12], [-2.55, 5.9, 11.12], [-3.83, 6.63, 11.65], [-2.55, 4.42, 11.65], [-1.28, 6.63, 11.65], [-7.66, -0.0, 11.65], [-2.55, 4.42, 13.21], [-3.83, 6.63, 13.21], [-0.0, 4.42, 13.21], [-1.28, 6.63, 13.21], [-2.55, 7.37, 13.73], [-1.28, 5.16, 13.73], [0.0, 7.37, 13.73], [-6.38, 0.74, 13.73], [-1.28, 5.16, 15.29], [-2.55, 7.37, 15.29], [-6.38, 0.74, 15.29], [0.0, 7.37, 15.29], [-1.28, 8.11, 15.81], [-7.66, 1.47, 15.81], [-3.83, -0.74, 15.81], [-2.55, 5.9, 15.81], [0.0, 5.9, 17.38], [-1.28, 8.11, 17.38], [-2.55, 5.9, 17.38], [-3.83, -0.74, 17.38], [-2.55, 4.42, 17.9], [-3.83, 6.63, 17.9], [-0.0, 4.42, 17.9], [-1.28, 6.63, 17.9], [-3.83, 6.63, 19.46], [-5.11, 0.0, 19.46], [-1.28, 6.63, 19.46], [-2.55, 0.0, 19.46], [-1.28, 5.16, 19.98], [-2.55, 7.37, 19.98], [-6.38, 0.74, 19.98], [0.0, 7.37, 19.98], [-2.54, 7.37, 21.57], [-1.28, 5.17, 21.55], [-7.65, 2.96, 21.57], [-6.38, 0.76, 21.52], [-7.66, 1.47, 22.08], [-1.27, 8.1, 22.09], [-2.55, 5.9, 22.07], [-3.83, -0.74, 22.07], [-1.25, -0.69, 23.73], [-7.61, 1.46, 23.68], [-3.84, -0.79, 23.71], [-2.59, 5.86, 23.68], [-3.85, 6.6, 24.11], [-5.19, -0.06, 24.11], [-1.28, 6.56, 24.25], [-2.56, -0.01, 24.17], [-1.31, 6.34, 25.72], [-5.05, -1.11, 46.5], [-5.62, 1.43, 46.11], [-4.66, -1.32, 43.92], [-6.01, 1.66, 43.56], [-6.1, -0.49, 40.84], [-7.45, 2.51, 40.47], [-6.5, -0.26, 38.23], [-7.06, 2.27, 37.87], [-5.11, -1.07, 35.18], [-5.67, 1.46, 34.82], [-4.71, -1.3, 32.58], [-6.06, 1.69, 32.22], [-5.79, -0.7, 29.84], [-7.3, 2.36, 29.22], [-6.26, -0.37, 26.86], [-6.9, 2.05, 26.5], [-6.96, 4.42, 46.5], [-7.53, -1.89, 46.11], [-6.58, 4.21, 43.92], [-0.27, 2.77, 43.56], [-0.36, 0.61, 40.84], [-1.71, 3.61, 40.47], [-0.75, 0.85, 38.23], [-1.31, 3.38, 37.87], [-7.02, 4.46, 35.18], [-7.58, -1.85, 34.82], [-6.62, 4.23, 32.58], [-0.32, 2.8, 32.22], [-0.17, 0.52, 29.54], [-1.65, 3.55, 29.21], [-0.35, 0.75, 27.02], [-1.7, 3.57, 26.07], [-3.13, 2.2, 46.5], [-3.7, 4.74, 46.11], [-2.75, 1.99, 43.92], [-4.1, 4.98, 43.56], [-4.19, 2.82, 40.84], [-5.54, -3.02, 40.47], [-4.58, 3.06, 38.23], [-5.14, 5.59, 37.87], [-3.19, 2.25, 35.18], [-3.75, 4.78, 34.82], [-2.79, 2.01, 32.58], [-4.15, 5.01, 32.22], [-3.97, 2.69, 29.81], [-5.34, 5.71, 29.39], [-4.75, 3.03, 27.02], [-5.15, 5.62, 26.1], [-1.22, 5.52, 46.5], [-1.79, -0.78, 46.11], [-0.83, 5.31, 43.92], [-2.18, -0.55, 43.56], [-2.27, 6.14, 40.84], [-3.62, 0.3, 40.47], [-2.67, 6.38, 38.23], [-3.23, 0.06, 37.87], [-1.28, 5.57, 35.18], [-1.84, -0.75, 34.82], [-0.88, 5.33, 32.58], [-2.23, -0.52, 32.22], [-2.03, 6.01, 29.71], [-3.46, 0.25, 29.27], [-2.62, 6.69, 26.93], [-2.68, 0.3, 26.38]], "relaxed_positions_A": [[-6.33, 2.18, 7.26], [-5.11, 0.06, 7.26], [-3.88, 2.18, 7.26], [-3.88, 0.76, 7.45], [-5.11, 2.9, 7.45], [-1.23, 0.76, 7.45], [-2.55, 2.95, 7.4], [-5.11, 2.96, 9.02], [-3.82, 0.73, 9.01], [-2.55, 2.95, 9.11], [-1.29, 0.73, 9.02], [-2.55, 1.47, 9.55], [-3.83, 3.69, 9.55], [-5.11, 1.47, 9.58], [-6.38, 3.69, 9.55], [-3.83, 3.68, 11.12], [-2.55, 1.47, 11.12], [-6.38, 3.68, 11.12], [-5.11, 1.47, 11.12], [-6.38, 2.21, 11.65], [-5.11, 0.0, 11.65], [-3.83, 2.21, 11.65], [-2.55, 0.0, 11.65], [-5.11, 0.0, 13.21], [-6.38, 2.21, 13.21], [-2.55, 0.0, 13.21], [-3.83, 2.21, 13.21], [-5.11, 2.95, 13.73], [-3.83, 0.74, 13.73], [-2.55, 2.95, 13.73], [-1.28, 0.74, 13.73], [-3.83, 0.74, 15.29], [-5.11, 2.95, 15.29], [-1.28, 0.74, 15.29], [-2.55, 2.95, 15.29], [-3.83, 3.68, 15.81], [-2.55, 1.47, 15.81], [-6.38, 3.68, 15.81], [-5.11, 1.47, 15.81], [-2.55, 1.47, 17.38], [-3.83, 3.68, 17.38], [-5.11, 1.47, 17.38], [-6.38, 3.68, 17.38], [-5.11, 0.0, 17.9], [-6.38, 2.21, 17.9], [-2.55, 0.0, 17.9], [-3.83, 2.21, 17.9], [-6.38, 2.21, 19.46], [-7.66, 4.42, 19.46], [-3.83, 2.21, 19.46], [-5.11, 4.42, 19.46], [-3.83, 0.74, 19.98], [-5.11, 2.95, 19.98], [-1.28, 0.74, 19.98], [-2.55, 2.95, 19.98], [-5.11, 2.96, 21.58], [-3.83, 0.74, 21.58], [-2.55, 2.95, 21.57], [-1.28, 0.74, 21.57], [-2.56, 1.48, 22.11], [-3.83, 3.68, 22.1], [-5.1, 1.48, 22.11], [-6.38, 3.69, 22.07], [-3.81, 3.74, 23.71], [-2.53, 1.46, 23.7], [-6.4, 3.73, 23.7], [-5.15, 1.46, 23.72], [-6.38, 2.22, 24.19], [0.01, 0.01, 24.16], [-3.83, 2.2, 24.29], [-5.11, 4.48, 24.14], [-3.68, 2.23, 25.77], [-1.22, 2.18, 7.26], [-7.66, -4.36, 7.26], [-6.44, -2.24, 7.26], [-6.43, -3.66, 7.45], [0.0, 2.9, 7.45], [-3.78, 5.19, 7.45], [-5.11, -1.47, 7.4], [-7.66, -1.46, 9.02], [-6.37, 5.15, 9.01], [-5.11, -1.47, 9.11], [-3.84, 5.15, 9.02], [-5.11, -2.95, 9.55], [-6.38, -0.74, 9.55], [-0.0, 1.47, 9.58], [-1.28, 3.69, 9.55], [-6.38, -0.74, 11.12], [-5.11, 5.9, 11.12], [-1.28, 3.68, 11.12], [-7.66, -2.95, 11.12], [-1.28, 2.21, 11.65], [0.0, 0.0, 11.65], [-6.38, -2.21, 11.65], [-5.11, 4.42, 11.65], [0.0, 0.0, 13.21], [-1.28, 2.21, 13.21], [-5.11, 4.42, 13.21], [-6.38, -2.21, 13.21], [-7.66, -1.47, 13.73], [-6.38, 5.16, 13.73], [-5.11, -1.47, 13.73], [-3.83, 5.16, 13.73], [-6.38, 5.16, 15.29], [-7.66, -1.47, 15.29], [-3.83, 5.16, 15.29], [-5.11, -1.47, 15.29], [-6.38, -0.74, 15.81], [-5.11, 5.9, 15.81], [-1.28, 3.68, 15.81], [-7.66, -2.95, 15.81], [-5.11, -2.95, 17.38], [-6.38, -0.74, 17.38], [-7.66, -2.95, 17.38], [-1.28, 3.68, 17.38], [0.0, 0.0, 17.9], [-1.28, 2.21, 17.9], [-5.11, 4.42, 17.9], [-6.38, -2.21, 17.9], [-1.28, 2.21, 19.46], [-2.55, 4.42, 19.46], [-6.38, -2.21, 19.46], [0.0, 4.42, 19.46], [-6.38, 5.16, 19.98], [-7.66, -1.47, 19.98], [-3.83, 5.16, 19.98], [-5.11, -1.47, 19.98], [-0.02, 2.93, 21.51], [-6.39, -3.68, 21.55], [-5.08, -1.48, 21.51], [-3.83, 5.16, 21.56], [-5.11, -2.94, 22.04], [-6.38, -0.74, 21.93], [-7.66, -2.94, 22.07], [-1.27, 3.69, 22.05], [-6.38, -0.75, 23.35], [-5.08, -2.92, 23.57], [-1.27, 3.68, 23.63], [-0.0, 1.47, 23.72], [-1.26, 2.23, 24.15], [-2.51, 4.41, 24.15], [-6.39, -2.1, 24.12], [-7.56, -0.04, 24.07], [-6.41, -0.64, 25.0], [-3.78, 6.6, 7.26], [-2.55, 4.48, 7.26], [-1.33, 6.6, 7.26], [-1.32, 5.19, 7.45], [-2.55, 7.32, 7.45], [-6.34, 0.76, 7.45], [-7.66, 2.95, 7.4], [-2.55, -1.46, 9.02], [-1.27, 5.15, 9.01], [-0.0, 7.37, 9.11], [-6.39, 0.73, 9.02], [-0.0, 5.9, 9.55], [-1.28, -0.74, 9.55], [-2.55, 5.9, 9.58], [-3.83, -0.74, 9.55], [-1.28, 8.11, 11.12], [-7.66, 1.47, 11.12], [-3.83, -0.74, 11.12], [-2.55, 5.9, 11.12], [-3.83, 6.63, 11.65], [-2.55, 4.42, 11.65], [-1.28, 6.63, 11.65], [-7.66, 0.0, 11.65], [-2.55, 4.42, 13.21], [-3.83, 6.63, 13.21], [0.0, 4.42, 13.21], [-1.28, 6.63, 13.21], [-2.55, 7.37, 13.73], [-1.28, 5.16, 13.73], [0.0, 7.37, 13.73], [-6.38, 0.74, 13.73], [-1.28, 5.16, 15.29], [-2.55, 7.37, 15.29], [-6.38, 0.74, 15.29], [0.0, 7.37, 15.29], [-1.28, 8.11, 15.81], [-7.66, 1.47, 15.81], [-3.83, -0.74, 15.81], [-2.55, 5.9, 15.81], [0.0, 5.9, 17.38], [-1.28, 8.11, 17.38], [-2.55, 5.9, 17.38], [-3.83, -0.74, 17.38], [-2.55, 4.42, 17.9], [-3.83, 6.63, 17.9], [0.0, 4.42, 17.9], [-1.28, 6.63, 17.9], [-3.83, 6.63, 19.46], [-5.11, 0.0, 19.46], [-1.28, 6.63, 19.46], [-2.55, 0.0, 19.46], [-1.28, 5.16, 19.98], [-2.55, 7.37, 19.98], [-6.38, 0.74, 19.98], [0.0, 7.37, 19.98], [-2.55, 7.37, 21.57], [-1.28, 5.16, 21.56], [-7.66, 2.96, 21.57], [-6.38, 0.76, 21.53], [-7.66, 1.48, 22.08], [-1.28, 8.1, 22.09], [-2.55, 5.89, 22.08], [-3.83, -0.74, 22.08], [-1.24, -0.68, 23.7], [-7.6, 1.46, 23.65], [-3.85, -0.78, 23.69], [-2.6, 5.86, 23.69], [-3.86, 6.61, 24.14], [-5.2, -0.05, 24.15], [-1.29, 6.59, 24.22], [-2.56, -0.03, 24.19], [-1.31, 6.51, 25.65], [-5.06, -1.17, 46.54], [-5.63, 1.37, 46.16], [-4.68, -1.38, 43.97], [-6.02, 1.6, 43.61], [-6.12, -0.55, 40.88], [-7.47, 2.45, 40.52], [-6.51, -0.31, 38.28], [-7.07, 2.21, 37.92], [-5.12, -1.12, 35.23], [-5.68, 1.41, 34.87], [-4.72, -1.36, 32.62], [-6.08, 1.64, 32.26], [-5.84, -0.77, 29.91], [-7.29, 2.38, 29.2], [-6.76, -0.42, 26.84], [-6.9, 2.27, 26.38], [-6.98, 4.36, 46.54], [-7.55, -1.95, 46.16], [-6.59, 4.15, 43.97], [-0.28, 2.71, 43.61], [-0.37, 0.56, 40.88], [-1.72, 3.56, 40.52], [-0.77, 0.79, 38.28], [-1.33, 3.32, 37.92], [-7.04, 4.4, 35.23], [-7.6, -1.91, 34.87], [-6.64, 4.17, 32.62], [-0.33, 2.74, 32.26], [-0.18, 0.48, 29.69], [-1.7, 3.51, 29.11], [-0.53, 0.64, 27.08], [-1.46, 2.91, 26.24], [-3.15, 2.15, 46.54], [-3.72, 4.69, 46.16], [-2.76, 1.94, 43.97], [-4.11, 4.92, 43.61], [-4.2, 2.77, 40.88], [-5.55, -3.08, 40.52], [-4.6, 3.0, 38.28], [-5.16, 5.53, 37.92], [-3.21, 2.19, 35.23], [-3.77, 4.72, 34.87], [-2.81, 1.96, 32.62], [-4.16, 4.95, 32.26], [-3.99, 2.63, 29.87], [-5.38, 5.66, 29.44], [-4.7, 3.02, 27.07], [-5.1, 5.66, 26.03], [-1.23, 5.46, 46.54], [-1.8, -0.84, 46.16], [-0.85, 5.25, 43.97], [-2.2, -0.61, 43.61], [-2.29, 6.08, 40.88], [-3.64, 0.24, 40.52], [-2.68, 6.32, 38.28], [-3.24, 0.0, 37.92], [-1.29, 5.51, 35.23], [-1.85, -0.81, 34.87], [-0.89, 5.27, 32.62], [-2.25, -0.57, 32.26], [-1.99, 5.99, 29.75], [-3.54, 0.17, 29.26], [-2.54, 6.43, 26.94], [-2.91, 0.08, 26.39]], "largest_force_eV_per_A": 0.174}, "notes_on_the_results": {"warnings": ["The slab of BN carries a field, by which its levels are put 0.86 eV higher at the interface than in its middle. The values are less sure for that.", "Alone, the slab of BN has states deep in its gap, as a face that isn't fully reconstructed does. Its bare levels, the dipole and the work may therefore be far from a real surface's, and so may the line-up where the crystals hardly bond.", "The joined cell has next to no gap in r²SCAN, so the offsets depend on how the states there are filled.", "The joined cell has rearranged, moving an atom of B in BN by 1.7 Å, and another search could end elsewhere.", "Alone, the slab of BN has rearranged, moving an atom of B by 1.8 Å. Its bare levels are that slab's, and the work is measured against it."]}, "run_times": ["structure search with the learned potential PET-MAD and D3 (280 atoms): 1,442 s on 16 vCPUs (AMD EPYC).", "r²SCAN+rVV10 potentials and edges of a bulk crystal in our DFT code, 2 runs (2 to 8 atoms): 5 to 8 s each on 16 vCPUs (AMD EPYC, Intel Xeon).", "HSE06 band edges of a bulk crystal in our DFT code, 2 runs (2 to 8 atoms): 6 to 20 s each on 16 vCPUs (AMD EPYC, Intel Xeon).", "r²SCAN+rVV10 relaxation of a slab in our DFT code, 5 runs (64 to 280 atoms): 96 to 1,553 s each on 16 vCPUs (AMD EPYC, Intel Xeon).", "r²SCAN+rVV10 single point of a slab in our DFT code, 2 runs (280 atoms): 290 to 350 s each on 60 vCPUs (Intel Xeon).", "r²SCAN+rVV10 single point of a slab in our DFT code, 3 runs (64 to 216 atoms): 126 to 173 s each on 16 vCPUs (AMD EPYC, Intel Xeon)."]}